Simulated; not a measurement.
{"formula": "CaY2Si2S8", "space_group": "Cc", "property": "Bader charges", "method": {"name": "r²SCAN, with Bader's analysis of the density", "program": "our DFT code", "known_error": "In our tests on over 100 crystals, our DFT code's and VASP's mean charges of an element differed by 0.01 e in the median, and by about 0.3 e at most, in perchlorates, where our DFT code's match a calculation with all the electrons."}, "notes": ["A Bader charge is not an oxidation state: in a salt it's usually smaller, and in an alloy it also counts how the atoms share the space.", "Our own script averages the atoms' charges, and gives any maximum of the density on a bond between two like atoms of a non-metal or metalloid to those atoms.", "The remaining notes are on the crystal's structure and ground state.", "The gap in r²SCAN is typically 20 to 30% too narrow, by our tests."], "structure": {"cell": {"a": 15.19, "b": 8.935, "c": 9.961, "beta": 120.45}, "sites": [["Ca", "4a", 0, 0.0752, 0], ["Y", "4a", 0.1661, 0.4325, 0.4824], ["Y", "4a", 0.3204, 0.0993, 0.9935], ["Si", "4a", 0.0773, 0.2625, 0.7179], ["Si", "4a", 0.2551, 0.2392, 0.2664], ["S", "4a", 0.0951, 0.0502, 0.8198], ["S", "4a", 0.1069, 0.3223, 0.182], ["S", "4a", 0.2263, 0.3467, 0.7924], ["S", "4a", 0.26, 0.0155, 0.2013], ["S", "4a", 0.3263, 0.3711, 0.1696], ["S", "4a", 0.3324, 0.2503, 0.5132], ["S", "4a", 0.494, 0.2414, 0.9708], ["S", "4a", 0.4981, 0.0934, 0.2878]], "relaxed_in": "r²SCAN", "starting_structure": "a guess, made by putting other elements into another crystal's structure, and relaxing or resizing it with learned potentials"}, "values": {"mean_charges_e": {"Ca": 1.58, "Y": 2.08, "Si": 2.73, "S": -1.4}, "mean_basin_volumes_Å3": {"Ca": 14.5, "Y": 15.1, "Si": 5.2, "S": 29.5}}, "ground_state": {"method": "r²SCAN", "program": "our DFT code", "energy_above_hull_meV_per_atom": 4, "magnetic_order": "none"}, "run_times": {"this_property": ["Our DFT code, r²SCAN single point with Bader charges (26 atoms, 72 k-points): 19 s on 16 vCPUs (AMD EPYC)."]}}